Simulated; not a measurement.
{"material": "P31c Si₃N₄(10-10) on Pm-3m LaAlO₃(110)", "family": "junctions of semiconductors and insulators", "design": {"substrate": "LaAlO3 Pm-3m", "film": "Si3N4 P31c", "fit": 1}, "method": "One abrupt interface between two stoichiometric slabs in vacuum, at 0 K, with the film strained to the substrate. Indices are on the axes of each space group's standard setting. Each crystal was relaxed beforehand in r²SCAN+rVV10 in VASP. The learned potential PET-MAD ranked its faces and endings, and with D3 chose the arrangement, and but for magnetic metals and some other magnets set the film's thinning and inner displacements and each slab's far face, which DFT holds as they are. r²SCAN+rVV10 in our DFT code (PAW, 480 eV, dipole correction) relaxed up to 6 Å on each side of the interface, and the same atoms of each slab alone, for up to three pairs of endings. The values are those of the pair with the highest work of separation less the cost of its two cuts, which is the potential's less what the bare slabs gain in DFT. Band edges are those of the unstrained bulk crystals in HSE06, plus any spin–orbit shift from r²SCAN in VASP, lined up by the atoms' potentials in each slab's middle, and followed to the interface along any field there.", "check_against_measurements": {"summary": "The valence offsets were compared with published measurements on 103 pairs, whatever face was measured, and the conduction offsets on 40, many of them derived from measured gaps. They were 0.91 and 0.93 eV off (root mean square). Half of the valence offsets were within 0.38 eV, but 19 missed by over 1 eV, and the worst by 3.9 eV. Sorted afterwards, those with a face that is said to be made neutral by a partly filled plane, or with a warning of a field, did no better than predicting no change, and those with a gap of over 6 eV were about 1.2 eV off. The work and the dipole are unchecked. About a fifth of the library was added after this comparison: most of its magnets, ordered alloys and semimetals, every crystal of over 24 atoms, and those with Pr, Nd or a noble gas.", "properties": {"valence offset": {"bar": "missed, with a mean error in a change of 0.92 eV, against a bar of 0.35 and 1.76 for predicting no change", "least_change_taken_as_resolved": "0.95 eV"}, "conduction offset": {"bar": "missed, with a mean error in a change of 0.70 eV, against a bar of 0.35 and 1.42 for predicting no change", "least_change_taken_as_resolved": "0.95 eV"}}}, "warnings": ["Only those faces of Si₃N₄ that have small cells were tried, so it may have one of lower energy.", "Nothing tests how far the two crystals would react in time, or whether this interface could be grown. Other faces, endings or oxygen contents can give very different values."], "caution": "Some of these results are doubtful; see the notes after them.", "substrate": {"formula": "LaAlO3", "space_group": "Pm-3m", "lattice_lengths_A": [3.775, 3.775, 3.775], "face": "(110)", "cells_in_the_ending": 1, "outer_planes_before_relaxing": "O, LaAlO at 1.3 Å, O₂ at 2.7 Å (the cut goes through a plane of O₂, and leaves it partly filled, with O)", "on_the_relaxed_bare_face": "each element's outermost atom lies at a depth of 0.0 Å for O, 0.9 Å for La and 1.1 Å for Al", "hse06_gap_eV": 4.87, "r2scan_rvv10_gap_without_spin_orbit_coupling_eV": 4.0, "spin_orbit_coupling_included": true, "bare_ionisation_energy_eV": 7.39, "bare_electron_affinity_eV": 2.52}, "film": {"formula": "Si3N4", "space_group": "P31c", "lattice_lengths_A": [7.744, 7.744, 5.614], "face": "(10-10)", "cells_in_the_ending": 1, "outer_planes_before_relaxing": "N₂, Si₂N at 0.5 Å, Si at 1.1 Å, Si at 1.7 Å (the cut goes through a plane of N₄, and leaves it partly filled, with N₂)", "on_the_relaxed_bare_face": "each element's outermost atom lies at a depth of 0.0 Å for N and 0.7 Å for Si", "note": "The lattice lengths are the unstrained crystal's, and the bare levels the strained film's.", "hse06_gap_eV": 6.14, "r2scan_rvv10_gap_without_spin_orbit_coupling_eV": 5.31, "spin_orbit_coupling_included": false, "bare_ionisation_energy_eV": 8.25, "bare_electron_affinity_eV": 2.11}, "fit": "1 cell of Si₃N₄(10-10) on 2 of LaAlO₃(110), with [0001] along [1-10], in 40.3 Å² and 154 atoms; the film is strained by −2.5% and −4.9% in the plane and +2.4% along its normal", "values": {"valence_offset_eV": 2.41, "conduction_offset_eV": 3.68, "work_of_separation_J_per_m2": 3.3, "shortest_distance_across_A": 1.65, "interface_dipole_eV": 3.27, "alignment": "staggered (type II), with the lower conduction edge in LaAlO₃ and the higher valence edge in Si₃N₄"}, "standard_errors": {}, "definitions": {"valence_offset_eV": "The film's valence edge less the substrate's.", "conduction_offset_eV": "The film's conduction edge less the substrate's.", "work_of_separation_J_per_m2": "The energy to part the interface into two relaxed slabs, with the film still strained.", "shortest_distance_across_A": "The shortest distance between an atom of the substrate and one of the film.", "interface_dipole_eV": "How far joining raises the film's levels against the substrate's, from where a common vacuum level puts them."}, "search": ["the learned potential PET-MAD, with D3's dispersion, relaxed 32 placings of 2 pairs of endings, and has a work of separation of 3.49 J/m² for this one", "LaAlO₃ ends, before relaxing and in one cell of its face, in O, LaAlO at 1.3 Å, O₂ at 2.7 Å (the cut goes through a plane of O₂, and leaves it partly filled, with O)", "Si₃N₄ ends, before relaxing and in one cell of its face, in N₂, Si₂N at 0.5 Å, Si at 1.1 Å, Si at 1.7 Å (the cut goes through a plane of N₄, and leaves it partly filled, with N₂)"], "other_endings": ["in the same DFT with Si₃N₄ ending in Si, SiN at 0.7 Å, N₄ at 1.2 Å, Si at 1.7 Å (the cut goes through a plane of Si₂, and leaves it partly filled, with Si), which ranks 1.16 J/m² behind: valence offset +0.45 eV, conduction offset +1.73 eV, dipole −0.65 eV and work of separation 2.52 J/m², with a bare ionisation energy of 6.29 eV for Si₃N₄ and Si–O nearest across (its joined cell's furthest atom, of La, moved 1.27 Å; less sure, for states deep in a bare slab's gap and a rearranged joined cell)"], "bonding": "shortest distance across 1.65 Å (Si–O, the film's atom first); contacts within 1.17 times their covalent radii and 0.7 Å of both atoms' shortest: Si–O 7.4 per nm² at 1.65–1.77 Å, N–Al 5.0 per nm² at 1.85–1.97 Å, N–La 5.0 per nm² at 2.19–2.55 Å, Si–La 2.5 per nm² at 3.15 Å", "structure": {"cell_A": [[0.0, 5.338, 0.0], [-7.55, 0.0, 0.0], [0.0, 0.0, 53.76]], "symbols": "O La Al O O O La Al O O O La Al O O O La Al O O O La Al O O O La Al O O O La Al O O O La Al O O O La Al O O O La Al O O O La Al O O O La Al O O O La Al O O O La Al O O N N N Si Si Si Si N N N N N Si Si Si Si N N N N N Si Si Si Si N N N N N N Si Si Si Si N N N N N Si Si Si Si N N N N N Si Si Si Si N N N N N N Si Si Si Si N N N N N Si Si Si Si N N N N N Si Si Si Si N N N", "substrate_atoms": 70, "positions_from_the_learned_potential_A": [[-1.89, 4.32, 7.26], [-3.77, 5.28, 8.23], [-1.89, 2.82, 8.33], [-3.77, 2.53, 8.16], [-1.89, 1.28, 9.47], [-1.89, 3.9, 9.79], [-3.78, 2.65, 10.97], [-1.89, 0.0, 10.94], [-3.77, 0.02, 10.95], [-1.89, 4.06, 12.35], [-1.89, 1.38, 12.24], [-3.77, 0.0, 13.62], [-1.89, 2.67, 13.62], [-3.77, 2.67, 13.62], [-1.89, 1.33, 14.96], [-1.89, 4.0, 14.96], [-3.77, 2.67, 16.29], [-1.89, 0.0, 16.29], [-3.77, 0.0, 16.29], [-1.89, 4.0, 17.62], [-1.89, 1.33, 17.62], [-3.77, 0.0, 18.96], [-1.89, 2.67, 18.96], [-3.77, 2.67, 18.96], [-1.84, 1.36, 20.36], [-1.85, 4.02, 20.29], [-3.76, 2.64, 21.59], [-1.9, 5.32, 21.66], [-3.78, 0.03, 21.48], [-2.1, 3.89, 22.94], [-2.0, 1.27, 23.13], [-3.78, 5.22, 24.11], [-1.75, 2.68, 24.56], [-3.75, 2.63, 25.04], [-1.55, 4.23, 25.54], [-5.66, 4.32, 7.26], [-7.55, 5.28, 8.23], [-5.66, 2.82, 8.33], [-7.55, 2.53, 8.16], [-5.66, 1.28, 9.47], [-5.66, 3.9, 9.79], [-0.0, 2.65, 10.97], [-5.66, 0.0, 10.94], [-7.55, 0.02, 10.95], [-5.66, 4.06, 12.35], [-5.66, 1.38, 12.24], [0.0, 0.0, 13.62], [-5.66, 2.67, 13.62], [0.0, 2.67, 13.62], [-5.66, 1.33, 14.96], [-5.66, 4.0, 14.96], [0.0, 2.67, 16.29], [-5.66, 0.0, 16.29], [0.0, 0.0, 16.29], [-5.66, 4.0, 17.62], [-5.66, 1.33, 17.62], [0.0, 0.0, 18.96], [-5.66, 2.67, 18.96], [0.0, 2.67, 18.96], [-5.71, 1.33, 20.3], [-5.69, 3.99, 20.33], [-0.03, 2.68, 21.61], [-5.64, 0.01, 21.61], [-7.55, 5.32, 21.74], [-5.5, 3.99, 23.02], [-5.51, 1.37, 23.02], [-7.45, 0.08, 24.25], [-5.79, 2.77, 24.39], [-0.0, 2.78, 23.97], [-5.99, 4.24, 25.79], [-2.02, 0.29, 45.95], [-7.43, 3.54, 46.5], [-4.68, 4.35, 46.38], [-5.9, 3.45, 45.83], [-0.7, 4.64, 45.63], [-3.44, 4.62, 45.34], [-2.37, 1.57, 44.67], [-3.14, 3.11, 44.43], [-3.57, 0.48, 44.1], [-5.85, 2.68, 44.26], [-0.4, 4.43, 43.97], [-0.96, 1.67, 43.69], [-7.37, 2.9, 43.45], [-4.45, 2.86, 43.21], [-0.74, 0.24, 42.79], [-3.65, 0.21, 42.44], [-4.72, 4.27, 42.2], [-4.22, 1.73, 41.9], [-2.09, 5.2, 41.81], [-7.07, 3.12, 41.76], [-7.03, 0.47, 41.67], [-6.12, 4.44, 41.25], [-7.16, 1.84, 40.68], [-4.28, 1.83, 40.16], [-1.87, 0.19, 40.15], [-1.08, 1.67, 39.85], [-3.46, 0.47, 39.59], [-5.87, 4.5, 39.54], [-5.88, 1.83, 39.54], [-3.46, 3.13, 39.49], [-1.08, 4.34, 39.22], [-1.87, 2.86, 38.92], [-4.28, 4.5, 38.91], [-7.16, 4.5, 38.4], [-6.14, 1.82, 37.82], [-7.05, 3.16, 37.36], [-7.07, 0.48, 37.33], [-2.06, 2.53, 37.24], [-4.19, 4.39, 37.19], [-4.73, 1.7, 36.86], [-3.59, 2.9, 36.56], [-0.75, 2.9, 36.2], [-4.53, 0.23, 36.0], [-7.36, 0.23, 35.64], [-0.96, 4.36, 35.34], [-0.41, 1.72, 35.02], [-5.84, 5.2, 34.96], [-3.3, 3.15, 34.87], [-3.27, 0.49, 34.85], [-2.37, 4.49, 34.38], [-3.38, 1.84, 33.81], [-0.51, 1.83, 33.3], [-5.65, 0.19, 33.28], [-4.85, 1.67, 32.98], [-7.24, 0.47, 32.72], [-2.1, 4.5, 32.67], [-2.1, 1.83, 32.67], [-7.24, 3.13, 32.62], [-4.85, 4.34, 32.36], [-5.65, 2.86, 32.05], [-0.51, 4.5, 32.04], [-3.38, 4.55, 31.53], [-2.38, 1.84, 30.95], [-3.26, 3.2, 30.5], [-3.35, 0.53, 30.47], [-5.83, 2.52, 30.37], [-0.37, 4.36, 30.35], [-0.95, 1.67, 30.02], [-7.36, 2.88, 29.69], [-4.52, 2.98, 29.36], [-0.72, 0.2, 29.18], [-3.64, 0.29, 28.74], [-4.83, 4.43, 28.52], [-4.11, 1.86, 28.15], [-2.07, 5.11, 28.25], [-7.13, 3.08, 27.98], [-7.1, 0.4, 27.94], [-6.17, 4.41, 27.43], [-7.26, 1.76, 26.92], [-4.33, 1.74, 26.44], [-2.0, 0.07, 26.59], [-1.15, 1.47, 26.01], [-3.63, 0.25, 26.29], [-5.93, 1.65, 25.86]], "relaxed_positions_A": [[-1.89, 4.32, 7.26], [-3.77, 5.28, 8.23], [-1.89, 2.82, 8.33], [-3.77, 2.53, 8.16], [-1.89, 1.28, 9.47], [-1.89, 3.9, 9.79], [-3.78, 2.65, 10.97], [-1.89, 0.0, 10.94], [-3.77, 0.02, 10.95], [-1.89, 4.06, 12.35], [-1.89, 1.38, 12.24], [-3.77, 0.0, 13.62], [-1.89, 2.67, 13.62], [-3.77, 2.67, 13.62], [-1.89, 1.33, 14.96], [-1.89, 4.0, 14.96], [-3.77, 2.67, 16.29], [-1.89, 0.0, 16.29], [-3.77, 0.0, 16.29], [-1.89, 4.0, 17.62], [-1.89, 1.33, 17.62], [-3.77, 0.0, 18.96], [-1.89, 2.67, 18.96], [-3.77, 2.67, 18.96], [-1.84, 1.36, 20.35], [-1.85, 4.03, 20.28], [-3.76, 2.64, 21.6], [-1.91, 5.32, 21.66], [-3.78, 0.03, 21.46], [-2.11, 3.89, 22.93], [-2.01, 1.28, 23.12], [-3.78, 5.23, 24.14], [-1.75, 2.69, 24.58], [-3.75, 2.63, 25.05], [-1.56, 4.25, 25.54], [-5.66, 4.32, 7.26], [-7.55, 5.28, 8.23], [-5.66, 2.82, 8.33], [-7.55, 2.53, 8.16], [-5.66, 1.28, 9.47], [-5.66, 3.9, 9.79], [-0.0, 2.65, 10.97], [-5.66, 0.0, 10.94], [-7.55, 0.02, 10.95], [-5.66, 4.06, 12.35], [-5.66, 1.38, 12.24], [0.0, 0.0, 13.62], [-5.66, 2.67, 13.62], [0.0, 2.67, 13.62], [-5.66, 1.33, 14.96], [-5.66, 4.0, 14.96], [0.0, 2.67, 16.29], [-5.66, 0.0, 16.29], [0.0, 0.0, 16.29], [-5.66, 4.0, 17.62], [-5.66, 1.33, 17.62], [0.0, 0.0, 18.96], [-5.66, 2.67, 18.96], [0.0, 2.67, 18.96], [-5.72, 1.32, 20.29], [-5.69, 3.99, 20.32], [-0.02, 2.68, 21.63], [-5.64, 0.01, 21.62], [-7.55, 5.32, 21.75], [-5.49, 3.99, 23.02], [-5.51, 1.37, 23.01], [-7.44, 0.1, 24.28], [-5.79, 2.79, 24.43], [0.0, 2.8, 23.98], [-5.99, 4.25, 25.81], [-2.02, 0.29, 45.99], [-7.43, 3.55, 46.54], [-4.68, 4.36, 46.42], [-5.9, 3.46, 45.87], [-0.7, 4.64, 45.67], [-3.43, 4.62, 45.38], [-2.37, 1.57, 44.71], [-3.14, 3.11, 44.47], [-3.57, 0.48, 44.13], [-5.85, 2.68, 44.29], [-0.4, 4.43, 44.01], [-0.96, 1.67, 43.72], [-7.37, 2.9, 43.48], [-4.45, 2.86, 43.25], [-0.74, 0.24, 42.82], [-3.65, 0.21, 42.48], [-4.72, 4.28, 42.24], [-4.22, 1.73, 41.93], [-2.09, 5.2, 41.85], [-7.07, 3.13, 41.79], [-7.03, 0.47, 41.71], [-6.12, 4.45, 41.29], [-7.15, 1.84, 40.71], [-4.28, 1.84, 40.2], [-1.87, 0.19, 40.19], [-1.08, 1.68, 39.89], [-3.46, 0.47, 39.62], [-5.87, 4.5, 39.57], [-5.87, 1.84, 39.57], [-3.46, 3.14, 39.53], [-1.08, 4.34, 39.26], [-1.87, 2.86, 38.96], [-4.28, 4.5, 38.94], [-7.15, 4.5, 38.43], [-6.14, 1.82, 37.86], [-7.05, 3.16, 37.4], [-7.07, 0.48, 37.37], [-2.06, 2.53, 37.28], [-4.19, 4.39, 37.22], [-4.73, 1.7, 36.9], [-3.59, 2.91, 36.6], [-0.75, 2.9, 36.24], [-4.53, 0.23, 36.04], [-7.36, 0.24, 35.68], [-0.96, 4.37, 35.38], [-0.41, 1.72, 35.05], [-5.84, 5.2, 35.0], [-3.29, 3.15, 34.91], [-3.27, 0.49, 34.89], [-2.37, 4.49, 34.42], [-3.38, 1.84, 33.85], [-0.51, 1.84, 33.33], [-5.65, 0.19, 33.32], [-4.85, 1.68, 33.02], [-7.24, 0.47, 32.76], [-2.1, 4.5, 32.71], [-2.1, 1.84, 32.71], [-7.24, 3.14, 32.66], [-4.85, 4.34, 32.39], [-5.65, 2.86, 32.09], [-0.5, 4.5, 32.08], [-3.38, 4.55, 31.57], [-2.38, 1.84, 30.99], [-3.25, 3.21, 30.53], [-3.35, 0.53, 30.5], [-5.82, 2.52, 30.4], [-0.37, 4.37, 30.37], [-0.95, 1.68, 30.04], [-7.35, 2.88, 29.72], [-4.52, 2.98, 29.39], [-0.73, 0.2, 29.21], [-3.64, 0.29, 28.79], [-4.82, 4.43, 28.54], [-4.11, 1.86, 28.17], [-2.08, 5.13, 28.27], [-7.12, 3.09, 28.01], [-7.1, 0.41, 27.96], [-6.17, 4.41, 27.47], [-7.26, 1.76, 26.95], [-4.33, 1.74, 26.47], [-2.01, 0.08, 26.61], [-1.15, 1.48, 26.01], [-3.63, 0.26, 26.29], [-5.94, 1.65, 25.87]], "largest_force_eV_per_A": 0.043}, "notes_on_the_results": {"warnings": ["LaAlO₃'s bare levels, and so the dipole, are those of its partly filled plane, and may be far from a real surface's. So may the line-up, where the crystals hardly bond.", "Si₃N₄'s bare levels, and so the dipole, are those of its partly filled plane, and may be far from a real surface's. So may the line-up, where the crystals hardly bond.", "Alone, the slab of Si₃N₄ has rearranged, moving an atom of N by 1.2 Å. Its bare levels are that slab's, and the work is measured against it."]}, "run_times": ["structure search with the learned potential PET-MAD and D3 (154 atoms): 574 s on 16 vCPUs (Intel Xeon).", "r²SCAN+rVV10 potentials and edges of a bulk crystal in our DFT code, 2 runs (5 to 28 atoms): 4 to 8 s each on 16 vCPUs (AMD EPYC).", "HSE06 band edges of a bulk crystal in our DFT code, 2 runs (5 to 28 atoms): 5 to 12 s each on 16 vCPUs (AMD EPYC).", "r²SCAN+rVV10 relaxation of a slab in our DFT code, 5 runs (70 to 154 atoms): 35 to 449 s each on 16 vCPUs (AMD EPYC).", "r²SCAN+rVV10 single point of a slab in our DFT code, 5 runs (70 to 154 atoms): 27 to 239 s each on 16 vCPUs (AMD EPYC, Intel Xeon)."]}